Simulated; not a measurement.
{"formula": "Fr2AgCuF6", "space_group": "I4/mmm", "property": "band gap", "method": {"name": "HSE06, without phonons or spin–orbit coupling, but for the values that name the coupling", "program": "dft", "known_error": "In our tests on 44 magnetic insulators of 3d metals, HSE06 missed the measured gap, mostly an edge of absorption, by 0.7 eV on average, and was usually too wide."}, "notes": ["Whether the gap is direct is judged in the zone of the magnetic cell, which is twice as large as the crystal's primitive cell and folds its bands.", "That is with the moments along c, and is only an estimate, since a magnet's band edges may be other states in the two methods.", "The remaining notes are on the crystal's structure and ground state.", "Nearly all the compounds of Fr from which the hull is built are copies of like elements' compounds, so a missing competing phase is likelier than usual.", "r²SCAN can choose the wrong magnetic order, or give one to a crystal that really has none."], "values": {"band_gap_eV": 1.86, "gap_type": "indirect", "least_direct_gap_eV": 2.02, "band_gap_with_spin_orbit_eV": 1.84}, "structure": {"cell": {"a": 6.299, "c": 8.596}, "sites": [["Fr", "4d", 0, 0.5, 0.25], ["Ag", "2a", 0, 0, 0], ["Cu", "2b", 0, 0, 0.5], ["F", "4e", 0, 0, 0.2715], ["F", "8h", 0.2832, 0.2832, 0]], "relaxed_in": "r²SCAN", "starting_structure": "a guess, made by putting other elements into another crystal's structure, with its cell estimated from like compounds, by learned potentials and a fit to DFT's volumes"}, "ground_state": {"method": "r²SCAN", "program": "dft", "energy_above_hull_meV_per_atom": 0, "band_gap_eV": 0.82, "band_gap_with_spin_orbit_eV": 0.8, "magnetic_order": "antiferromagnetic"}, "notes_on_the_results": {"notes": ["The gap with spin–orbit coupling is HSE06's, less the 0.02 eV that the coupling takes from the gap in r²SCAN on this structure."]}, "run_times": {"this_property": ["HSE06 single point with band energies (20 atoms, 18 k-points, bands at 3 k-points, spin-polarised): 28 s on 32 vCPUs (Intel Xeon)."]}}